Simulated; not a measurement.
{"formula": "Li4CuAt5", "space_group": "R3m", "property": "band gap", "method": {"name": "HSE06, without phonons or spin–orbit coupling, but for the values that name the coupling", "program": "dft", "known_error": "We have no test against measurement on compounds of Po or At, and in our tests on 56 of Tl, Pb or Bi, HSE06 without spin–orbit coupling missed the measured gap by 0.5 eV on average, and was usually too wide."}, "notes": ["The change that spin–orbit coupling makes to the gap is from HSE06 made self-consistent with it.", "In our tests on 16 gaps under 4 eV, HSE06 with the coupling was 0.2 eV narrower than measured on average, and it can be 1 eV narrower in an ionic crystal.", "The remaining notes are on the crystal's structure and ground state.", "Nearly all the compounds of At from which the hull is built are copies of like elements' compounds, so a missing competing phase is likelier than usual.", "Spin–orbit coupling, left out unless a result names it, is strong in At. In our r²SCAN tests it raised four astatides' formation energies by 0.2 eV per At atom, lowered KAtF₄'s by as much, and narrowed the astatides' gaps by up to 0.9 eV."], "values": {"band_gap_eV": 2.47, "gap_type": "direct", "valence_top_at": "Γ", "conduction_bottom_at": "Γ", "least_direct_gap_eV": 2.47, "band_gap_with_spin_orbit_eV": 1.8, "least_direct_gap_with_spin_orbit_eV": 1.8}, "structure": {"cell": {"a": 4.553, "c": 56.582}, "sites": [["Li", "3a", 0, 0, 0], ["Li", "3a", 0, 0, 0.1974], ["Li", "3a", 0, 0, 0.4015], ["Li", "3a", 0, 0, 0.5985], ["Cu", "3a", 0, 0, 0.8003], ["At", "3a", 0, 0, 0.1472], ["At", "3a", 0, 0, 0.3514], ["At", "3a", 0, 0, 0.5484], ["At", "3a", 0, 0, 0.7523], ["At", "3a", 0, 0, 0.9499]], "relaxed_in": "r²SCAN+rVV10", "starting_structure": "a guess, made by putting other elements into another crystal's structure, with its cell estimated from like compounds, by learned potentials and a fit to DFT's volumes"}, "ground_state": {"method": "r²SCAN+rVV10", "program": "dft", "energy_above_hull_meV_per_atom": 31, "band_gap_eV": 1.49, "band_gap_with_spin_orbit_eV": 1.08, "magnetic_order": "none"}, "run_times": {"this_property": ["HSE06 single point with band energies (10 atoms, 49 k-points, bands at 1 k-point): 43 s on 16 vCPUs (Intel Xeon).", "HSE06 single point (10 atoms, 16 k-points): 24 s on 16 vCPUs (Intel Xeon).", "HSE06+SOC single point (10 atoms, 16 k-points): 1.7 min on 16 vCPUs (AMD EPYC).", "Together these used 45 vCPU-minutes."]}}